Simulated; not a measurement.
{"series": "Wet etching by OH⁻, with 3 further water molecules: Al(OH)₂(H₂O) bound to an element of group V", "what_changes": "the group that leaves", "about": "These values are gathered from the members' own records, and the series may have further members that aren't given here. A pair of members is compared in the methods that have both. The methods disagree on it if two put it in opposite orders, each by more than any stated margin, and it's otherwise too close to tell if one is within that margin. Signs are counted likewise. A percentage is null where the mean size is within the margin. Agreement between methods doesn't show that they're right.", "quantities": [{"quantity": "the free-energy barrier at 25 °C, in kJ/mol, as the largest rise from the separate reactants, their complex or an intermediate", "methods_and_checks": ["Each cluster is a free molecule, whose name gives the bond that breaks after a dash, or as atoms 1 and 2 of its SMILES, and one step's rate isn't a film's etch rate. The functionals' values are def2-TZVPD single points by PySCF 2.15.1, in SMD water unless another continuum is named, on B3LYP-D4's structures, which a learned potential proposed, and with B3LYP-D4's vibrations. Any CCSD(T) is Psi4 1.11's DLPNO, with MP2's correction to the basis limit and ωB97M-V's solvation. The separate reactants are the cluster alone, and the etchant with its waters, each at 1 mol/L but for water, which is pure. Every method's barrier is along the path whose top is the lowest found by ωB97M-V, though it may start from a minimum beside that path, and every method's highest free energy is on that same path, which needn't be the lowest by the other methods. These calculations missed their check against measurements. ωB97M-V's barriers are 13 kJ/mol (17%) off on average for molecules in water, and order 49 of 53 clearly different pairs rightly, but its differences are about as far off as the measured ones are large. Against films' etch rates it's 27 kJ/mol (30%) off for Si, Ge and their compounds, and 44 (54%) too low for metals' oxides. It orders only 24 of 35 clear pairs of films rightly, and wrongly makes nitride faster than silica in dilute HF, and Ge slower than Si in H₂O₂.", "A metal starts with at most four neighbours here, fewer than it has in many solids, and so may react far more easily than its film. Its levels include its uptake of water, which is taken to be fast, so they aren't like for like with a nonmetal's. It can take up only the case's own few waters, which it shares with any second metal, so it may still have too few.", "Water's own path also runs in such a bath, so a barrier above water's doesn't mean that this etchant slows the step."], "members": [{"member": "Al(OH)₂(H₂O)–NH₂", "note": "Hydrolysis. The cluster's form has NH₃(Al) and OH(Al) in place of the named form's NH₂(Al) and OH₂(Al), since none was found that is clearly lower by ωB97M-V.", "ωB97M-V": 3.9, "PBE0-D3(BJ)": 3.4, "r²SCAN-D4": 7.4, "LC-ωPBE-D3(BJ)": 6.1, "CCSD(T)": 1.6, "ωB97M-V in C-PCM": 0.0}, {"member": "Al(OH)₂(H₂O)–PH₂", "note": "Hydrolysis.", "ωB97M-V": 30.7, "PBE0-D3(BJ)": 35.2, "r²SCAN-D4": 31.1, "LC-ωPBE-D3(BJ)": 38.7, "CCSD(T)": 35.7, "ωB97M-V in C-PCM": 36.2}, {"member": "Al(OH)₂(H₂O)–AsH₂", "note": "Hydrolysis.", "ωB97M-V": 21.5, "PBE0-D3(BJ)": 24.4, "r²SCAN-D4": 20.5, "LC-ωPBE-D3(BJ)": 27.7, "ωB97M-V in C-PCM": 20.9}, {"member": "Al(OH)₂(H₂O)–SbH₂", "note": "Hydrolysis.", "ωB97M-V": 10.7, "PBE0-D3(BJ)": 9.4, "r²SCAN-D4": 5.7, "LC-ωPBE-D3(BJ)": 9.9, "ωB97M-V in C-PCM": 11.8}], "agreement": {"margin": 4.0, "all methods": {"on_each_member's_sign": {"agree": 3, "disagree": 0, "too_close_to_tell": 1}, "on_each_pair's_order": {"agree": 5, "disagree": 0, "too_close_to_tell": 1}}, "PBE0-D3(BJ) against ωB97M-V": {"on_each_member's_sign": {"agree": 3, "disagree": 0, "too_close_to_tell": 1}, "on_each_pair's_order": {"agree": 6, "disagree": 0}, "mean_difference": 1.4, "mean_absolute_difference_as_percent_of_the_mean_size": 13.8, "mean_absolute_difference_in_changes_between_members_as_percent_of_their_mean_size": 22.8}, "r²SCAN-D4 against ωB97M-V": {"on_each_member's_sign": {"agree": 3, "disagree": 0, "too_close_to_tell": 1}, "on_each_pair's_order": {"agree": 5, "disagree": 0, "too_close_to_tell": 1}, "mean_difference": -0.525, "mean_absolute_difference_as_percent_of_the_mean_size": 14.8, "mean_absolute_difference_in_changes_between_members_as_percent_of_their_mean_size": 29.5}, "LC-ωPBE-D3(BJ) against ωB97M-V": {"on_each_member's_sign": {"agree": 3, "disagree": 0, "too_close_to_tell": 1}, "on_each_pair's_order": {"agree": 5, "disagree": 0, "too_close_to_tell": 1}, "mean_difference": 3.9, "mean_absolute_difference_as_percent_of_the_mean_size": 25.7, "mean_absolute_difference_in_changes_between_members_as_percent_of_their_mean_size": 33.3}, "ωB97M-V in C-PCM against ωB97M-V": {"on_each_member's_sign": {"agree": 3, "disagree": 0, "too_close_to_tell": 1}, "on_each_pair's_order": {"agree": 6, "disagree": 0}, "mean_difference": 0.525, "mean_absolute_difference_as_percent_of_the_mean_size": 16.6, "mean_absolute_difference_in_changes_between_members_as_percent_of_their_mean_size": 32.8}, "CCSD(T) against ωB97M-V": {"on_each_member's_sign": {"agree": 1, "disagree": 0, "too_close_to_tell": 1}, "on_each_pair's_order": {"agree": 1, "disagree": 0}, "mean_difference": 1.35, "mean_absolute_difference_as_percent_of_the_mean_size": 21.1, "mean_absolute_difference_in_changes_between_members_as_percent_of_their_mean_size": 27.2}}}, {"quantity": "the path's highest free energy above the separate reactants at 25 °C, in kJ/mol", "methods_and_checks": ["Each cluster is a free molecule, whose name gives the bond that breaks after a dash, or as atoms 1 and 2 of its SMILES, and one step's rate isn't a film's etch rate. The functionals' values are def2-TZVPD single points by PySCF 2.15.1, in SMD water unless another continuum is named, on B3LYP-D4's structures, which a learned potential proposed, and with B3LYP-D4's vibrations. Any CCSD(T) is Psi4 1.11's DLPNO, with MP2's correction to the basis limit and ωB97M-V's solvation. The separate reactants are the cluster alone, and the etchant with its waters, each at 1 mol/L but for water, which is pure. Every method's barrier is along the path whose top is the lowest found by ωB97M-V, though it may start from a minimum beside that path, and every method's highest free energy is on that same path, which needn't be the lowest by the other methods. These calculations missed their check against measurements. ωB97M-V's barriers are 13 kJ/mol (17%) off on average for molecules in water, and order 49 of 53 clearly different pairs rightly, but its differences are about as far off as the measured ones are large. Against films' etch rates it's 27 kJ/mol (30%) off for Si, Ge and their compounds, and 44 (54%) too low for metals' oxides. It orders only 24 of 35 clear pairs of films rightly, and wrongly makes nitride faster than silica in dilute HF, and Ge slower than Si in H₂O₂.", "A metal starts with at most four neighbours here, fewer than it has in many solids, and so may react far more easily than its film. Its levels include its uptake of water, which is taken to be fast, so they aren't like for like with a nonmetal's. It can take up only the case's own few waters, which it shares with any second metal, so it may still have too few.", "Water's own path also runs in such a bath, so a barrier above water's doesn't mean that this etchant slows the step."], "members": [{"member": "Al(OH)₂(H₂O)–NH₂", "ωB97M-V": -13.3, "PBE0-D3(BJ)": -6.1, "r²SCAN-D4": -12.5, "LC-ωPBE-D3(BJ)": -2.3, "CCSD(T)": -13.7, "ωB97M-V in C-PCM": -21.1}, {"member": "Al(OH)₂(H₂O)–PH₂", "ωB97M-V": -35.4, "PBE0-D3(BJ)": -32.8, "r²SCAN-D4": -39.7, "LC-ωPBE-D3(BJ)": -21.1, "CCSD(T)": -32.1, "ωB97M-V in C-PCM": -52.1}, {"member": "Al(OH)₂(H₂O)–AsH₂", "ωB97M-V": -42.1, "PBE0-D3(BJ)": -39.7, "r²SCAN-D4": -47.0, "LC-ωPBE-D3(BJ)": -30.0, "ωB97M-V in C-PCM": -63.4}, {"member": "Al(OH)₂(H₂O)–SbH₂", "ωB97M-V": -60.6, "PBE0-D3(BJ)": -55.8, "r²SCAN-D4": -62.3, "LC-ωPBE-D3(BJ)": -47.4, "ωB97M-V in C-PCM": -84.2}], "agreement": {"margin": 4.0, "all methods": {"on_each_member's_sign": {"agree": 3, "disagree": 0, "too_close_to_tell": 1}, "on_each_pair's_order": {"agree": 6, "disagree": 0}}, "PBE0-D3(BJ) against ωB97M-V": {"on_each_member's_sign": {"agree": 4, "disagree": 0}, "on_each_pair's_order": {"agree": 6, "disagree": 0}, "mean_difference": 4.25, "mean_absolute_difference_as_percent_of_the_mean_size": 11.2, "mean_absolute_difference_in_changes_between_members_as_percent_of_their_mean_size": 11.2}, "r²SCAN-D4 against ωB97M-V": {"on_each_member's_sign": {"agree": 4, "disagree": 0}, "on_each_pair's_order": {"agree": 6, "disagree": 0}, "mean_difference": -2.52, "mean_absolute_difference_as_percent_of_the_mean_size": 7.7, "mean_absolute_difference_in_changes_between_members_as_percent_of_their_mean_size": 13.3}, "LC-ωPBE-D3(BJ) against ωB97M-V": {"on_each_member's_sign": {"agree": 3, "disagree": 0, "too_close_to_tell": 1}, "on_each_pair's_order": {"agree": 6, "disagree": 0}, "mean_difference": 12.7, "mean_absolute_difference_as_percent_of_the_mean_size": 33.4, "mean_absolute_difference_in_changes_between_members_as_percent_of_their_mean_size": 7.4}, "ωB97M-V in C-PCM against ωB97M-V": {"on_each_member's_sign": {"agree": 4, "disagree": 0}, "on_each_pair's_order": {"agree": 6, "disagree": 0}, "mean_difference": -17.4, "mean_absolute_difference_as_percent_of_the_mean_size": 45.8, "mean_absolute_difference_in_changes_between_members_as_percent_of_their_mean_size": 35.0}, "CCSD(T) against ωB97M-V": {"on_each_member's_sign": {"agree": 2, "disagree": 0}, "on_each_pair's_order": {"agree": 1, "disagree": 0}, "mean_difference": 1.45, "mean_absolute_difference_as_percent_of_the_mean_size": 7.6, "mean_absolute_difference_in_changes_between_members_as_percent_of_their_mean_size": 16.7}}}]}